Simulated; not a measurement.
{"subject": "Segregation of H to the Σ3 (111)[1-10] symmetric tilt boundary of Rh (fcc)", "series": ["Guests at the Σ3 (111)[1-10] symmetric tilt boundary of Rh (fcc), in which the guest changes", "H at the grain boundaries of Rh (fcc), in which the boundary changes", "H at the Σ3 (111)[1-10] symmetric tilt boundary of fcc metals, in which the host changes"], "method": "Plane-wave PAW r²SCAN, at a cutoff of 510 eV, with no spin–orbit coupling, zero-point energy or entropy. The periodic cell has 144 sites and one guest for every 0.75 nm² of the boundary, 9.3 Å from its images. Its size is fixed, and its second boundary, whose atoms are held, is 13.2 Å away. The learned potential PET-MAD proposed forms at the boundary from 33 starts. r²SCAN relaxed 6 of those forms, mostly the likeliest to be lowest. The perfect crystal, in a cell of 108 sites, was searched likewise. The starts had the guest both on sites and in holes, and an atom that it replaces goes to the perfect crystal. A guest beside a vacancy wasn't tried, and a large one may lie lower there. Relaxations ran to 0.015 eV/Å, looser than the program's default, on 6 k-points with a Gaussian smearing of 0.25 eV. Each energy is a single point on 30 k-points, at a smearing of 0.15 eV, with a search for lower electronic states, extrapolated to no smearing. In those the program solves a few k-points and interpolates to the rest, which isn't its default, and the search's trials take a coarser mesh. The other cells' meshes are about as dense. The other methods are such single points on r²SCAN's lowest structures, scaled to their own volume of Rh: PBEsol (480 eV, lengths × 0.9943) and RPBE (480 eV, lengths × 1.0142). Neighbours are an element's atoms up to 1.25 times as far as its nearest. A segregation energy is a form's energy less that of the guest's lowest form in the perfect crystal, so a negative one means that the boundary binds it. Whether the guest would dissolve or precipitate isn't tested.", "known_errors": "In our tests on 14 cases in metals, twice the area moved the lowest segregation energy by 0.04 eV on average (6% of the mean size, and at most 0.20 eV), and the change in the work of separation by 0.05 eV on average (5% of the mean size, and at most 0.39 eV). Harder searches on other potentials found a form over 0.05 eV lower, in the bulk or at the boundary, in none of 40 random cases, and on the faces in 1 of 40.", "lab_check": "This sort missed its lab check, of segregation energies in metals. Differences between guests' enthalpies in one metal were off by 0.43 eV, or 139% of their measured size. The median of three of our higher-energy boundaries stood for a polycrystal. Ours is the lowest site's energy at 0 K, while a measurement is made hot, and averages over many sites.", "clean_boundary": {"method": "r²SCAN", "crystal": "fcc", "sigma": 3, "disorientation_deg": 60.0, "energy_J_m2": 0.133, "excess_volume_A": 0.0, "work_of_separation_J_m2": 4.39, "roomiest_hole_radius_A": 1.9, "roomiest_hole_radius_in_the_bulk_A": 1.9, "repeat_in_coincidence_cells": 1, "found_by": "A search of 3,485 trials on interatomic potentials, ranked by the learned PET-MAD, varied the grains' slide, the boundary's number of atoms and its repeat, at the crystal's composition. r²SCAN relaxed the lowest candidates, and this is the lowest of those that ended soundly, or the simplest that ties with it."}, "in_the_perfect_crystal": [{"form": "interstitial", "r²SCAN": {"nearest_site_of_the_clean_cell_A": 1.9, "guest_to_neighbours_A": {"Rh": [1.94, 1.94, 1.94, 1.94, 1.94, 1.94]}, "guest_Voronoi_volume_A3": 7.3, "largest_move_of_the_host_A": 0.04, "guest_Bader_charge_e": -0.1}}, {"form": "interstitial", "r²SCAN": {"nearest_site_of_the_clean_cell_A": 1.64, "guest_to_neighbours_A": {"Rh": [1.74, 1.74, 1.74, 1.74]}, "guest_Voronoi_volume_A3": 8.3, "largest_move_of_the_host_A": 0.1, "guest_Bader_charge_e": -0.18, "above_the_lowest_eV": 0.24}}], "at_the_boundary": [{"form": "interstitial, 1.1 Å from the plane", "such_places_per_nm2": 31.98, "r²SCAN": {"nearest_site_of_the_clean_cell_A": 1.9, "guest_to_neighbours_A": {"Rh": [1.94, 1.94, 1.94, 1.94, 1.94, 1.94]}, "guest_Voronoi_volume_A3": 7.3, "largest_move_of_the_host_A": 0.04, "guest_Bader_charge_e": -0.11, "segregation_energy_eV": 0.0}}, {"form": "interstitial, 3.3 Å from the plane", "such_places_per_nm2": 31.98, "r²SCAN": {"nearest_site_of_the_clean_cell_A": 1.89, "guest_to_neighbours_A": {"Rh": [1.94, 1.94, 1.94, 1.94, 1.94, 1.94]}, "guest_Voronoi_volume_A3": 7.3, "largest_move_of_the_host_A": 0.04, "guest_Bader_charge_e": -0.1, "segregation_energy_eV": 0.01}}, {"form": "interstitial, 1.6 Å from the plane", "such_places_per_nm2": 31.98, "r²SCAN": {"nearest_site_of_the_clean_cell_A": 1.63, "guest_to_neighbours_A": {"Rh": [1.74, 1.74, 1.74, 1.75]}, "guest_Voronoi_volume_A3": 8.4, "largest_move_of_the_host_A": 0.1, "guest_Bader_charge_e": -0.18, "segregation_energy_eV": 0.24}}, {"form": "interstitial, 0.6 Å from the plane", "such_places_per_nm2": 31.98, "r²SCAN": {"nearest_site_of_the_clean_cell_A": 1.64, "guest_to_neighbours_A": {"Rh": [1.74, 1.75, 1.75, 1.75]}, "guest_Voronoi_volume_A3": 8.2, "largest_move_of_the_host_A": 0.1, "guest_Bader_charge_e": -0.16, "segregation_energy_eV": 0.25}}, {"form": "interstitial, 2.7 Å from the plane", "such_places_per_nm2": 31.98, "r²SCAN": {"nearest_site_of_the_clean_cell_A": 1.64, "guest_to_neighbours_A": {"Rh": [1.74, 1.74, 1.74, 1.74]}, "guest_Voronoi_volume_A3": 8.3, "largest_move_of_the_host_A": 0.1, "guest_Bader_charge_e": -0.18, "segregation_energy_eV": 0.26}}, {"form": "in place of Rh, 0.4 Å from the plane", "such_places_per_nm2": 15.99, "r²SCAN": {"site_without_the_guest": {"neighbours": "12 Rh at a mean 2.69 Å", "Voronoi_volume_A3": 13.8}, "guest_off_that_site_A": 1.24, "guest_to_neighbours_A": {"Rh": [1.81, 1.81, 1.83]}, "guest_Voronoi_volume_A3": 11.9, "largest_move_of_the_host_A": 0.05, "guest_Bader_charge_e": -0.1, "segregation_energy_eV": 1.21}}], "lowest_form": {"segregation_energy_eV": {"r²SCAN": 0.0, "PBEsol": 0.01, "RPBE": 0.01}, "agreement": "In r²SCAN, PBEsol and RPBE the value is within 0.05 eV of zero."}, "cohesion": {"method": "The cell is parted at the weakest cut that was found for the clean boundary (others may be as weak) by 13 Å of vacuum, with a dipole correction, and relaxed. The change in the work of separation is the guest's energy on the faces less that in its lowest form at the boundary (Rice and Wang's measure), so a positive one strengthens it and a negative one embrittles it. This is ideal brittle parting, with no plasticity, and it matters only as far as the guest gathers there. r²SCAN relaxed 3 of the potential's forms on the faces.", "lab_check": "This sort passed its lab check, of the sign of a guest's effect on cohesion in metals. Most of those measurements are loose, and the size of the change is unchecked.", "doubts": ["Some of these results are doubtful; see the notes after them."], "with_the_guest_in_its_lowest_form_on_or_just_under_either_face": {"form": "added, 1.0 Å beyond the outermost plane of a face", "r²SCAN": {"guest_to_neighbours_A": {"Rh": [1.84, 1.84, 1.84]}, "largest_move_of_the_host_A": 0.04, "guest_Bader_charge_e": -0.2, "change_in_work_function_eV": 0.03, "segregation_energy_eV": -0.87}, "change_in_work_of_separation_eV_per_guest": {"r²SCAN": -0.87, "PBEsol": -0.82, "RPBE": -0.77}, "at_this_coverage": {"r²SCAN": {"J_m2": -0.19, "percent_of_the_clean_work": -4.2}}, "agreement": "The methods agree on the sign. In r²SCAN, PBEsol and RPBE it lowers the work of separation of the boundary. They span 0.10 eV, or 11% of the largest."}, "with_the_guest_left_where_that_cut_finds_it": "the same form", "notes_on_the_results": {"doubts": ["In r²SCAN, on the faces, the cell without the guest is magnetic, which may be an artefact."]}}, "structure": {"about": "The lowest form at the boundary, relaxed in r²SCAN, in Å, from the guest outwards. The boundary is normal to z.", "cell": [[8.062, 4.655, 0.0], [-8.062, 4.655, 0.0], [0.0, 0.0, 26.337]], "atoms": "H 0.00 0.00 0.00; Rh 1.37 0.79 1.12; Rh 0.00 -1.58 1.12; Rh -1.37 0.79 1.12; Rh 0.00 1.58 -1.13; Rh 1.37 -0.79 -1.13; Rh -1.37 -0.79 -1.13; Rh 0.00 3.11 1.10; Rh 2.69 -1.56 1.10; Rh -2.70 -1.56 1.10; Rh 2.70 1.56 -1.11; Rh -2.70 1.56 -1.11; Rh 0.00 -3.12 -1.11; Rh 0.00 0.00 -3.31; Rh 0.00 1.55 3.31; Rh 1.35 -0.78 3.31; Rh -1.35 -0.78 3.31; Rh 4.03 0.77 1.10; Rh 2.69 3.10 1.10; Rh 4.03 -0.77 -1.10; Rh -4.04 0.77 1.10; Rh -2.69 0.00 -3.30; Rh -1.34 -2.33 -3.30; Rh -1.35 2.33 -3.30; Rh -4.03 -0.77 -1.10; Rh 1.34 -2.33 -3.30; Rh 1.35 2.33 -3.30; Rh 2.69 0.00 -3.30; Rh 0.00 -3.11 3.31; Rh -2.69 1.55 3.31; Rh 2.69 1.55 3.31; Rh 4.03 -0.78 3.30; Rh -4.03 -0.78 3.30; Rh 0.00 0.00 5.49; Rh 5.37 -1.55 1.10; Rh 5.37 1.55 -1.10; Rh -4.03 -2.33 -3.30; Rh 0.00 4.65 -3.30; Rh 4.03 -2.33 -3.30; Rh -5.38 1.55 -1.10; Rh -1.34 0.78 -5.49; Rh 0.00 -1.55 -5.49; Rh 1.35 0.78 -5.49; Rh -1.34 2.33 5.49; Rh 1.34 2.33 5.49; Rh 1.34 -2.33 5.49; Rh 2.69 0.00 5.49; Rh -2.69 0.00 5.49; Rh -1.34 -2.33 5.49; Rh -5.37 0.00 -3.30; Rh 5.38 0.00 -3.30; Rh -2.69 -1.55 -5.49; Rh 0.00 3.10 -5.49; Rh 2.69 -1.55 -5.49; Rh -5.38 1.55 3.30; Rh 5.38 1.55 3.30; Rh 6.71 0.77 1.10; Rh 6.71 -0.77 -1.10; Rh -6.72 -0.77 -1.10; Rh -6.72 0.77 1.10; Rh -4.03 0.78 -5.49; Rh 4.03 0.78 -5.49; Rh 0.00 4.65 5.49; Rh 4.03 -2.33 5.49; Rh -4.03 -2.33 5.49; Rh 6.72 -0.78 3.30; Rh -6.72 -0.78 3.30; Rh 5.37 0.00 5.49; Rh -5.38 0.00 5.49; Rh -5.37 -1.55 -5.49; Rh 5.38 -1.55 -5.49; Rh -1.34 -0.78 -7.69; Rh 0.00 1.55 -7.69; Rh 1.34 -0.78 -7.69; Rh -1.34 0.78 7.69; Rh 0.00 -1.55 7.69; Rh 1.34 0.78 7.69; Rh -2.69 1.55 -7.69; Rh 0.00 -3.10 -7.69; Rh 2.69 1.55 -7.69; Rh -2.69 -1.55 7.69; Rh 0.00 3.10 7.69; Rh 2.69 -1.55 7.69; Rh -6.72 0.78 -5.49; Rh 6.72 0.78 -5.49; Rh -4.03 -0.78 -7.69; Rh -2.69 -3.10 -7.69; Rh -1.34 3.88 -7.69; Rh -4.03 0.78 7.69; Rh -1.34 -3.88 7.69; Rh -2.69 3.10 7.69; Rh 4.03 -0.78 -7.69; Rh 4.03 0.78 7.69; Rh -5.37 -1.55 7.69; Rh -5.37 1.55 -7.69; Rh 0.00 0.00 -9.87; Rh -1.34 -0.78 9.88; Rh 0.00 1.55 9.88; Rh 1.35 -0.78 9.88; Rh -2.69 0.00 -9.87; Rh -1.34 -2.33 -9.87; Rh -1.34 2.33 -9.87; Rh 1.35 -2.33 -9.87; Rh 1.35 2.33 -9.87; Rh 2.69 0.00 -9.87; Rh -6.72 -0.78 -7.69; Rh -6.72 0.78 7.69; Rh -2.69 1.55 9.88; Rh 0.00 -3.10 9.88; Rh 2.69 1.55 9.88; Rh -4.03 -0.78 9.88; Rh -2.69 -3.10 9.88; Rh -1.34 3.88 9.88; Rh 4.03 -0.78 9.88; Rh -4.03 -2.33 -9.87; Rh -4.03 2.33 -9.87; Rh -5.37 0.00 -9.87; Rh 5.38 0.00 -9.87; Rh -5.37 1.55 9.88; Rh -6.72 -0.78 9.88; Rh 0.00 0.00 12.07; Rh -1.34 0.78 -12.07; Rh 0.00 -1.55 -12.07; Rh 1.35 0.78 -12.07; Rh -2.69 0.00 12.07; Rh -1.34 2.33 12.07; Rh -1.34 -2.33 12.07; Rh 1.35 2.33 12.07; Rh 1.35 -2.33 12.07; Rh 2.69 0.00 12.07; Rh -2.68 -1.55 -12.07; Rh 0.00 3.10 -12.07; Rh 2.69 -1.55 -12.07; Rh -8.06 0.00 -9.87; Rh -4.03 0.78 -12.07; Rh -2.68 3.10 -12.07; Rh -1.34 -3.88 -12.07; Rh 4.03 0.78 -12.07; Rh -4.03 -2.33 12.07; Rh -4.03 2.33 12.07; Rh -5.37 0.00 12.07; Rh 5.38 0.00 12.07; Rh -5.37 -1.55 -12.07; Rh -6.71 0.78 -12.07; Rh -8.06 0.00 12.07"}, "run_times": ["relaxations with the learned potential PET-MAD, which propose the guest's sites, 3 runs (108 to 144 atoms): 84 to 175 s each on 16 vCPUs (AMD EPYC).", "r²SCAN relaxation, 4 runs (108 to 109 atoms): 135 to 240 s each on 8 vCPUs (AMD EPYC).", "r²SCAN single point, with a search for lower electronic states, in the DFT code, 5 runs (108 to 145 atoms): 35 to 120 s each on one H200.", "r²SCAN single point, with a search for lower electronic states, in the DFT code (109 atoms): 37 s on one H100.", "PBEsol stresses of the perfect crystal, for its lattice, in the DFT code (1 atoms): 6 s on 16 vCPUs (AMD EPYC).", "PBEsol single point, with a search for lower electronic states, in the DFT code, 2 runs (108 to 109 atoms): 25 to 26 s each on one H100.", "RPBE stresses of the perfect crystal, for its lattice, in the DFT code (1 atoms): 5 s on 16 vCPUs (AMD EPYC).", "RPBE single point, with a search for lower electronic states, in the DFT code, 5 runs (108 to 145 atoms): 22 to 60 s each on one H200.", "r²SCAN relaxation, 8 runs (144 to 145 atoms): 178 to 242 s each on 16 vCPUs (AMD EPYC).", "r²SCAN single point, with a search for lower electronic states, in the DFT code, 7 runs (144 to 145 atoms): 1,438 to 2,031 s each on 16 vCPUs (AMD EPYC, Intel Xeon).", "PBEsol single point, with a search for lower electronic states, in the DFT code, 4 runs (144 to 145 atoms): 32 to 54 s each on one H200.", "RPBE single point, with a search for lower electronic states, in the DFT code (145 atoms): 882 s on 16 vCPUs (AMD EPYC).", "r²SCAN relaxation, 5 runs (144 to 145 atoms): 36 to 46 s each on one H200.", "r²SCAN relaxation, in which at least one calculation stopped for want of memory, 3 runs: 654 to 1,452 s each on 16 vCPUs (AMD EPYC)."]}